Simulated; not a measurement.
{"formula": "V6InSb", "space_group": "Pm-3", "property": "plasma frequency and Fermi velocity", "method": {"name": "r²SCAN", "program": "The DFT code and BoltzTraP2 26.3.1", "known_error": "In our tests on 28 metals, its plasma frequencies missed the measured ones by 13% in the median and were mostly too high, most of all in the magnets Fe and FeSn, at 1.7 and 2.6 times the measured."}, "notes": ["BoltzTraP2 interpolated the bands from 742 irreducible k-points. The sums over the Fermi surface are at 300 K, without spin–orbit coupling, averaged over magnetic domains. The plasma frequency is Drude's, unscreened. All electrons are taken to have one mean free path λ, which isn't calculated. Correlations that make electrons heavier are left out.", "These are the figures of the magnetic order that is given, and can change much with that order.", "The remaining notes are on the crystal's structure and ground state.", "r²SCAN can give a metal moments that are too large, or that the real one lacks, and can choose the wrong order.", "r²SCAN's large moments on V made several metals' volumes over 5% too large in our tests."], "caution": "Some of these results are doubtful; see the notes after them.", "values": {"plasma_frequency_eV": 0.58, "rms_fermi_velocity_1e5_m_per_s": 1.23, "resistivity_times_mean_free_path_1e-16_ohm_m2": 195}, "structure": {"cell": {"a": 5.021}, "sites": [["V", "6f", 0.2518, 0, 0.5], ["In", "1a", 0, 0, 0], ["Sb", "1b", 0.5, 0.5, 0.5]], "relaxed_in": "r²SCAN", "starting_structure": "a guess, made by putting other elements into a known structure and scaling its cell"}, "ground_state": {"method": "r²SCAN", "program": "dft", "energy_above_hull_meV_per_atom": 38, "magnetic_order": "antiferromagnetic"}, "notes_on_the_results": {"notes": ["On their own k-mesh, these sums have 0.13 states per eV and atom at the Fermi level.", "In this method it has few carriers, whose number rests on a slight overlap of the bands, so these figures are only rough.", "The remaining notes are on the crystal's structure and ground state.", "In its magnetic order, a distortion strains the crystal by up to 0.3% and shifts atoms by up to 0.04 Å, which is averaged out in the structure that is given."]}, "run_times": {"this_property": ["r²SCAN single point with band energies, 5 runs (8 atoms, 686 k-points, spin-polarised): from 21 s (bands at 112 k-points) to 38 s (bands at 742 k-points) on 16 vCPUs (AMD EPYC), summing to 2.8 min.", "BoltzTraP2, band interpolation and Boltzmann transport, 3 runs (8 atoms, 10 bands): from 7 s (112 irreducible k-points) to 9 s (742 irreducible k-points) on 4 vCPUs (AMD EPYC), summing to 24 s.", "Together these used 46 vCPU-minutes."]}}